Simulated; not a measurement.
{"formula": "Sc3Ag4Si4", "space_group": "Immm", "property": "orbital make-up of the electronic states", "method": {"name": "r²SCAN, with Löwdin's projections of the states", "program": "our DFT code", "known_error": "In our tests on 61 crystals, our DFT code and VASP agreed within 0.05 eV on a centre and 1 point on a share nine times in ten, but another choice of orbitals often changes a share by 10 to 60% of itself, and typically moves a centre by 0.1 eV, or by 0.3 for an early metal's d and 0.7 for a metal's p."}, "notes": ["Our DFT code projects the states on free atoms' orbitals, made orthogonal by Löwdin's method, and our own script averages over energy, so counts and shares are approximate.", "A shell's centre is the mean energy of the middle 80% of its filled states, over all its element's atoms, and its marks are the means around their 10% and 90% points. Its count includes its share of the bonds, so a formally empty shell has one too.", "Energies are from the Fermi level, and states are counted down to −12 eV, or −17 for Sc 3d and Si 3p. A shell may have gaps between its marks, so its centre is a mean and needn't be a level. Weight in a distant band can pull a mark far out, and the centre too.", "Densities of states are of both spins, and are converged to about 5%, except beside narrow peaks and in dips. Those at the Fermi level are averaged over about 0.1 eV, so beside a steep edge they take in its tail.", "The rest of the states lies in shells that aren't named, such as most elements' outer s, or in no orbital, as between the atoms. Most metals' empty p shells aren't projected on, so their neighbours' counts and shares take in part of that weight.", "The d shell of Sc is wide enough to take in part of the neighbours' states, so its weight in the filled states and at the Fermi level can be too high."], "structure": {"cell": {"a": 3.725, "b": 4.127, "c": 25.812}, "sites": [["Sc", "2a", 0, 0, 0], ["Sc", "4j", 0.5, 0, 0.353], ["Ag", "4i", 0, 0, 0.2555], ["Ag", "4j", 0.5, 0, 0.0919], ["Si", "4i", 0, 0, 0.4558], ["Si", "4j", 0.5, 0, 0.1846]], "relaxed_in": "r²SCAN", "starting_structure": "a guess, made by putting other elements into a structure that a learned potential had relaxed, and scaling its cell"}, "values": {"filled_shells": {"Sc 3d": {"electrons_per_atom": 1.9, "centre_eV": -1.97, "lower_mark_eV": -6.4, "upper_mark_eV": -0.2}, "Ag 4d": {"electrons_per_atom": 9.7, "centre_eV": -5.89, "lower_mark_eV": -7.0, "upper_mark_eV": -4.3}, "Si 3p": {"electrons_per_atom": 3.4, "centre_eV": -3.24, "lower_mark_eV": -6.8, "upper_mark_eV": -0.8}}, "states_at_the_fermi_level_per_eV_per_atom": 0.4, "mean_states_per_eV_per_atom_in_ranges_from_the_fermi_level": {"−1.5 to 0 eV": 0.46, "−0.3 to 0 eV": 0.43, "0 to 0.3 eV": 0.38, "0 to 1.5 eV": 0.39}, "shares_at_the_fermi_level_percent": {"Sc 3d": 54, "Si 3p": 27, "Ag 4d": 6, "the rest": 12}, "states_at_the_fermi_level_per_eV_per_atom_of_its_element": {"Sc 3d": 0.79, "Ag 4d": 0.065, "Si 3p": 0.3}}, "ground_state": {"method": "r²SCAN", "program": "our DFT code", "energy_above_hull_meV_per_atom": 157, "magnetic_order": "none"}, "notes_on_the_results": {"notes": ["Within 1.5 eV of the Fermi level the density of states, per eV and atom and averaged over about 0.1 eV, is highest (0.60) at the upper end of that range. Within 1.5 eV of the Fermi level it is lowest (0.25) at +1.15 eV.", "The remaining notes are on the crystal's structure and ground state.", "Another structure of this formula, one built by analogy with a form of Sc₃Cu₄Si₄, in space group Immm too but with its atoms arranged differently, lies 84 meV per atom below the crystal."]}, "run_times": {"this_property": ["Our DFT code, r²SCAN single point with density of states (11 atoms, 10×10×10 k-mesh, 18×18×18 k-mesh for the density of states): 65 s on 16 vCPUs (AMD EPYC)."]}}